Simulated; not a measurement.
{"material": "P6₄22 TaSi₂(0001) on P-3m1 CaCd₂Sb₂(0001)", "family": "metals on semiconductors and insulators", "design": {"substrate": "CaCd2Sb2", "film": "TaSi2", "fit": 1}, "method": "One abrupt interface between two stoichiometric slabs in vacuum, at 0 K, with the film strained to the substrate. Indices are on the axes of each space group's standard setting. Each crystal was relaxed beforehand in r²SCAN+rVV10 in VASP. The learned potential PET-MAD ranked its faces and endings, and with D3 chose the arrangement, and but for magnetic metals and some other magnets set the film's thinning and inner displacements and each slab's far face, which DFT holds as they are. r²SCAN+rVV10 in our DFT code (PAW, 480 eV, dipole correction) relaxed up to 6 Å on each side of the interface, and the same atoms of each slab alone, for up to three pairs of endings. The values are those of the pair with the highest work of separation less the cost of its two cuts, which is the potential's less what the bare slabs gain in DFT. Band edges are those of the unstrained bulk crystals in HSE06, plus any spin–orbit shift from r²SCAN in VASP, lined up by the atoms' potentials in each slab's middle, and followed to the interface along any field there.", "check_against_measurements": {"summary": "The barriers were compared with published measurements on 249 pairs, whatever face was measured and with a pair's two barriers related by its measured gap, and were 0.45 eV off for electrons and 0.53 for holes (root mean square), with the largest misses on wide gaps. Their differences between two substrates under one metal beat predicting none, though for electrons only narrowly without the gaps of over 5 eV, but those between two metals on one substrate didn't: they were 0.44 eV off against 0.38, though 70% of those measured at 0.2 eV or more had the right sign. The works were compared with those of 62 pairs, mostly from liquid drops on ceramics or glass and then raised by 28% (the median by which the solid metals' calculated surface energies exceed their liquids' measured surface tensions), and were 0.76 J/m² too high on average, most of all on nitrides, SiC and diamond, and their differences were worse than predicting none (1.04 against 0.54 J/m²). The dipole is unchecked. Where two metals' barriers were calculated to differ by 0.65 eV or more, the measured difference was typically a third of that, so a ranking of metals is the calculation's, and may not hold in real contacts. The 25 electron barriers that were calculated at 0.6 eV or less, with 1.5 eV or more for holes, were 0.5 eV too low on average. About a fifth of the library was added after this comparison: most of its magnets, ordered alloys and semimetals, every crystal of over 24 atoms, and those with Pr, Nd or a noble gas. Eleven electron barriers with those metals, seven of them Cr's, were then 0.77 eV off, or 0.43 without Cr on BN, which was 2.2 eV too low. Three more were stopped unfinished.", "properties": {"electron barrier": {"bar": "missed, with an error in a change of substrate of 0.63 eV, against a bar of 0.40 and 1.31 for predicting no change", "least_change_taken_as_resolved": "0.65 eV"}, "hole barrier": {"bar": "missed, with an error in a change of substrate of 0.80 eV, against a bar of 0.40 and 1.71 for predicting no change", "least_change_taken_as_resolved": "0.8 eV"}}, "failed": {"a barrier's change between two metals on one substrate": "an error of 0.44 eV, against a bar of 0.40 and 0.38 for predicting no change", "work of separation": "an error in a change of 1.04 J/m², against a bar of 0.45 and 0.54 for predicting no change"}}, "known_limit": "Against measurements of liquid metals on crystals with a gap, this method's works of separation did worse than predicting no change. They are those of ideal, clean faces, and can be many times the measured ones, above all on diamond, SiC and nitrides.", "warnings": ["Nothing tests how far the two crystals would react in time, or whether this interface could be grown. Other faces, endings or oxygen contents can give very different values."], "substrate": {"formula": "CaCd2Sb2", "space_group": "P-3m1", "lattice_lengths_A": [4.666, 4.666, 7.579], "face": "(0001)", "cells_in_the_ending": 1, "outer_planes_before_relaxing": "Cd, Sb at 1.0 Å, Ca at 2.8 Å", "on_the_relaxed_bare_face": "each element's outermost atom lies at a depth of 0.0 Å for Cd, 0.5 Å for Sb and 2.5 Å for Ca", "hse06_gap_eV": 0.58, "r2scan_rvv10_gap_without_spin_orbit_coupling_eV": 0.54, "spin_orbit_coupling_included": true, "bare_ionisation_energy_eV": 4.0, "bare_electron_affinity_eV": 3.42}, "film": {"formula": "TaSi2", "space_group": "P6_422", "lattice_lengths_A": [4.767, 4.767, 6.553], "face": "(0001)", "cells_in_the_ending": 1, "outer_planes_before_relaxing": "TaSi₂, TaSi₂ at 2.2 Å", "on_the_relaxed_bare_face": "each element's outermost atom lies at a depth of 0.0 Å for Si and 0.2 Å for Ta", "note": "The lattice lengths are the unstrained crystal's, and the bare levels the strained film's.", "bare_work_function_eV": 4.14}, "fit": "1 cell of TaSi₂(0001) on 1 of CaCd₂Sb₂(0001), with [2-1-10] along [11-20], in 18.9 Å² and 33 atoms; the film is strained by −2.1% and −2.1% in the plane and +1.0% along its normal", "values": {"electron_barrier_eV": 0.53, "hole_barrier_eV": 0.05, "work_of_separation_J_per_m2": 1.65, "shortest_distance_across_A": 2.58, "interface_dipole_eV": 0.19}, "standard_errors": {}, "definitions": {"electron_barrier_eV": "The substrate's conduction edge less the Fermi level.", "hole_barrier_eV": "The Fermi level less the substrate's valence edge.", "work_of_separation_J_per_m2": "The energy to part the interface into two relaxed slabs, with the film still strained.", "shortest_distance_across_A": "The shortest distance between an atom of the substrate and one of the film.", "interface_dipole_eV": "How far joining raises the film's levels against the substrate's, from where a common vacuum level puts them."}, "search": ["the learned potential PET-MAD, with D3's dispersion, relaxed 32 placings, and has a work of separation of 1.90 J/m² for this one", "CaCd₂Sb₂ ends, before relaxing and in one cell of its face, in Cd, Sb at 1.0 Å, Ca at 2.8 Å", "TaSi₂ ends, before relaxing and in one cell of its face, in TaSi₂, TaSi₂ at 2.2 Å", "TaSi₂ is chiral, and the search may have laid it in either hand"], "other_endings": [], "bonding": "shortest distance across 2.58 Å (Si–Cd, the film's atom first); contacts within 1.17 times their covalent radii and 0.7 Å of both atoms' shortest: Si–Cd 5.3 per nm² at 2.58 Å, Ta–Sb 5.3 per nm² at 3.15 Å", "structure": {"cell_A": [[4.666, 0.0, 0.0], [-2.333, 4.041, 0.0], [0.0, 0.0, 48.0]], "symbols": "Cd Sb Ca Sb Cd Cd Sb Ca Sb Cd Cd Sb Ca Sb Cd Ta Si Si Ta Si Si Ta Si Si Ta Si Si Ta Si Si Ta Si Si", "substrate_atoms": 15, "positions_from_the_learned_potential_A": [[2.33, 1.35, 7.22], [-0.0, 2.7, 7.76], [0.0, 0.0, 9.73], [2.33, 1.35, 11.5], [-0.0, 2.69, 12.51], [2.33, 1.35, 14.48], [-0.0, 2.69, 15.49], [0.0, 0.0, 17.29], [2.33, 1.35, 19.08], [-0.0, 2.69, 20.09], [2.33, 1.35, 22.06], [0.0, 2.7, 23.05], [0.03, 0.01, 24.82], [2.37, 1.36, 26.69], [0.07, 2.73, 27.4], [2.86, 3.0, 40.68], [2.86, 0.34, 40.78], [0.54, 1.61, 40.78], [0.53, 2.99, 38.55], [2.92, 1.62, 38.55], [0.48, 0.34, 38.55], [1.69, 0.97, 36.37], [-0.64, 2.27, 36.37], [1.7, 3.72, 36.37], [2.86, 3.0, 34.16], [2.91, 0.34, 34.19], [0.48, 1.61, 34.18], [0.53, 3.0, 32.02], [2.88, 1.59, 31.99], [0.48, 0.34, 31.96], [1.7, 0.98, 29.76], [-0.69, 2.3, 29.87], [1.74, 3.69, 29.79]], "relaxed_positions_A": [[2.33, 1.35, 7.22], [-0.0, 2.7, 7.76], [0.0, 0.0, 9.73], [2.33, 1.35, 11.5], [0.0, 2.69, 12.51], [2.33, 1.35, 14.48], [0.0, 2.69, 15.49], [0.0, 0.0, 17.29], [2.33, 1.35, 19.08], [0.0, 2.69, 20.09], [2.33, 1.35, 22.06], [0.01, 2.69, 23.06], [0.04, 0.01, 24.84], [2.4, 1.35, 26.7], [0.14, 2.74, 27.43], [2.82, 3.0, 40.73], [2.81, 0.34, 40.83], [0.5, 1.62, 40.83], [0.49, 3.0, 38.61], [2.87, 1.62, 38.61], [0.44, 0.34, 38.61], [1.65, 0.98, 36.42], [-0.69, 2.27, 36.42], [1.66, 3.73, 36.42], [2.82, 3.0, 34.2], [2.87, 0.34, 34.22], [0.43, 1.63, 34.21], [0.49, 3.0, 32.04], [2.84, 1.62, 31.99], [0.46, 0.34, 31.98], [1.68, 0.98, 29.74], [-0.72, 2.31, 29.83], [1.71, 3.68, 29.81]], "largest_force_eV_per_A": 0.039}, "run_times": ["structure search with the learned potential PET-MAD and D3 (33 atoms): 104 s on 16 vCPUs (AMD EPYC).", "r²SCAN+rVV10 potentials and edges of a bulk crystal in our DFT code (5 atoms): 4 s on 16 vCPUs (AMD EPYC).", "HSE06 band edges of a bulk crystal in our DFT code (5 atoms): 7 s on 16 vCPUs (AMD EPYC).", "r²SCAN+rVV10 relaxation of a slab in our DFT code, 3 runs (15 to 33 atoms): 30 to 137 s each on 16 vCPUs (Intel Xeon).", "r²SCAN+rVV10 single point of a slab in our DFT code, 3 runs (15 to 33 atoms): 15 to 98 s each on 16 vCPUs (Intel Xeon)."]}